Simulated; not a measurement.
{"formula": "PmZnSbO", "space_group": "P4/nmm", "property": "Bader charges", "method": {"name": "r²SCAN, with Bader's analysis of the density", "program": "our DFT code", "known_error": "In our tests on ten compounds of lanthanides with 4f in the core, our DFT code's charge on the lanthanide was 0.03 to 0.08 e higher than VASP's, and no other element's differed by more."}, "notes": ["A Bader charge is not an oxidation state: in a salt it's usually smaller, and in an alloy it also counts how the atoms share the space.", "Our own script averages the atoms' charges, and gives any maximum of the density on a bond between two like atoms of a non-metal or metalloid to those atoms.", "The values leave out spin–orbit coupling.", "The remaining notes are on the crystal's structure and ground state.", "Pm is calculated as trivalent, with its 4f electrons held in the core, so their moment and levels are left out. Its PAW file is pslibrary's, regenerated with an added f projector that was set by agreement with VASP.", "With spin–orbit coupling a gap in r²SCAN is usually too narrow, so it needn't be nearer the real one than the gap without.", "The ground state's values with spin–orbit coupling are our DFT code's without it, plus the changes that VASP finds in r²SCAN, since our DFT code can't add it with our PAW files that hold 4f electrons in the core."], "caution": "The crystal's structure or ground state is in some doubt; see the notes after the results.", "values": {"mean_charges_e": {"Pm": 2.06, "Zn": 0.36, "Sb": -1.01, "O": -1.4}, "mean_basin_volumes_Å3": {"Pm": 18.0, "Zn": 15.6, "Sb": 34.8, "O": 13.6}}, "structure": {"origin_choice": 2, "cell": {"a": 4.148, "c": 9.533}, "sites": [["Pm", "2c", 0.25, 0.25, 0.3844], ["Zn", "2a", 0.75, 0.25, 0], ["Sb", "2c", 0.25, 0.25, 0.8175], ["O", "2b", 0.75, 0.25, 0.5]], "relaxed_in": "r²SCAN", "starting_structure": "a guess, made by putting other elements into another crystal's structure, and relaxing or resizing it with learned potentials"}, "ground_state": {"method": "r²SCAN", "program": "our DFT code", "energy_above_hull_meV_per_atom": 0, "magnetic_order_without_4f_moments": "none"}, "notes_on_the_results": {"notes": ["The remaining notes are on the crystal's structure and ground state.", "The ground state's band edges weren't searched for again with spin–orbit coupling, so its gap with that may be too wide.", "Without spin–orbit coupling, a narrow gap in r²SCAN of a compound of Sb, Te, Hg or Tl can be too wide as well as too narrow."]}, "run_times": {"this_property": ["Our DFT code, r²SCAN single point with Bader charges (8 atoms, 256 k-points): 19 s on 4 vCPUs (Intel Xeon)."]}}